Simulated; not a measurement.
{"material": "P6₃/mmc Ta₄AlC₃(0001) on Fm-3m Mg₂Ge(111)", "family": "metals on semiconductors and insulators", "design": {"substrate": "Mg2Ge", "film": "Ta4AlC3", "fit": 1}, "method": "One abrupt interface between two stoichiometric slabs in vacuum, at 0 K, with the film strained to the substrate. Indices are on the axes of each space group's standard setting. Each crystal was relaxed beforehand in r²SCAN+rVV10 in VASP. The learned potential PET-MAD ranked its faces and endings, and with D3 chose the arrangement, and but for magnetic metals and some other magnets set the film's thinning and inner displacements and each slab's far face, which DFT holds as they are. r²SCAN+rVV10 in our DFT code (PAW, 480 eV, dipole correction) relaxed up to 6 Å on each side of the interface, and the same atoms of each slab alone, for up to three pairs of endings. The values are those of the pair with the highest work of separation less the cost of its two cuts, which is the potential's less what the bare slabs gain in DFT. Band edges are those of the unstrained bulk crystals in HSE06, plus any spin–orbit shift from r²SCAN in VASP, lined up by the atoms' potentials in each slab's middle, and followed to the interface along any field there.", "check_against_measurements": {"summary": "The barriers were compared with published measurements on 249 pairs, whatever face was measured and with a pair's two barriers related by its measured gap, and were 0.45 eV off for electrons and 0.53 for holes (root mean square), with the largest misses on wide gaps. Their differences between two substrates under one metal beat predicting none, though for electrons only narrowly without the gaps of over 5 eV, but those between two metals on one substrate didn't: they were 0.44 eV off against 0.38, though 70% of those measured at 0.2 eV or more had the right sign. The works were compared with those of 62 pairs, mostly from liquid drops on ceramics or glass and then raised by 28% (the median by which the solid metals' calculated surface energies exceed their liquids' measured surface tensions), and were 0.76 J/m² too high on average, most of all on nitrides, SiC and diamond, and their differences were worse than predicting none (1.04 against 0.54 J/m²). The dipole is unchecked. Where two metals' barriers were calculated to differ by 0.65 eV or more, the measured difference was typically a third of that, so a ranking of metals is the calculation's, and may not hold in real contacts. The 25 electron barriers that were calculated at 0.6 eV or less, with 1.5 eV or more for holes, were 0.5 eV too low on average. About a fifth of the library was added after this comparison: most of its magnets, ordered alloys and semimetals, every crystal of over 24 atoms, and those with Pr, Nd or a noble gas. Eleven electron barriers with those metals, seven of them Cr's, were then 0.77 eV off, or 0.43 without Cr on BN, which was 2.2 eV too low. Three more were stopped unfinished.", "properties": {"electron barrier": {"bar": "missed, with an error in a change of substrate of 0.63 eV, against a bar of 0.40 and 1.31 for predicting no change", "least_change_taken_as_resolved": "0.65 eV"}, "hole barrier": {"bar": "missed, with an error in a change of substrate of 0.80 eV, against a bar of 0.40 and 1.71 for predicting no change", "least_change_taken_as_resolved": "0.8 eV"}}, "failed": {"a barrier's change between two metals on one substrate": "an error of 0.44 eV, against a bar of 0.40 and 0.38 for predicting no change", "work of separation": "an error in a change of 1.04 J/m², against a bar of 0.45 and 0.54 for predicting no change"}}, "known_limit": "Against measurements of liquid metals on crystals with a gap, this method's works of separation did worse than predicting no change. They are those of ideal, clean faces, and can be many times the measured ones, above all on diamond, SiC and nitrides. Our DFT code often warns that a k-mesh, which is shifted off Γ, lacks the crystal's symmetry. For 107 bulk crystals with that warning, the HSE06 gaps were within 0.1 eV of VASP's. Its effect on the slabs is untested.", "warnings": ["Nothing tests how far the two crystals would react in time, or whether this interface could be grown. Other faces, endings or oxygen contents can give very different values."], "caution": "Some of these results are doubtful; see the notes after them.", "substrate": {"formula": "Mg2Ge", "space_group": "Fm-3m", "lattice_lengths_A": [6.343, 6.343, 6.343], "face": "(111)", "cells_in_the_ending": 1, "outer_planes_before_relaxing": "Mg, Ge at 0.9 Å, Mg at 1.8 Å", "on_the_relaxed_bare_face": "each element's outermost atom lies at a depth of 0.0 Å for Mg and 0.7 Å for Ge", "hse06_gap_eV": 0.42, "r2scan_rvv10_gap_without_spin_orbit_coupling_eV": 0.39, "spin_orbit_coupling_included": true, "bare_ionisation_energy_eV": 3.28, "bare_electron_affinity_eV": 2.86}, "film": {"formula": "Ta4AlC3", "space_group": "P6_3/mmc", "lattice_lengths_A": [3.118, 3.118, 24.13], "face": "(0001)", "cells_in_the_ending": 1, "outer_planes_before_relaxing": "Ta, C at 1.2 Å, Ta at 2.5 Å", "on_the_relaxed_bare_face": "each element's outermost atom lies at a depth of 0.0 Å for Ta, 1.2 Å for C and 10.1 Å for Al", "note": "The lattice lengths are the unstrained crystal's, and the bare levels the strained film's.", "bare_work_function_eV": 4.97}, "fit": "9 cells of Ta₄AlC₃(0001) on 4 of Mg₂Ge(111), with [1-210] along [10-1], in 69.7 Å² and 156 atoms; the film is strained by −4.1% and −4.1% in the plane and +3.7% along its normal", "values": {"electron_barrier_eV": -0.18, "hole_barrier_eV": 0.6, "work_of_separation_J_per_m2": 1.92, "shortest_distance_across_A": 2.74, "interface_dipole_eV": 2.29}, "standard_errors": {"electron_barrier_eV": 0.2, "hole_barrier_eV": 0.2, "interface_dipole_eV": 0.2}, "definitions": {"electron_barrier_eV": "The substrate's conduction edge less the Fermi level.", "hole_barrier_eV": "The Fermi level less the substrate's valence edge.", "work_of_separation_J_per_m2": "The energy to part the interface into two relaxed slabs, with the film still strained.", "shortest_distance_across_A": "The shortest distance between an atom of the substrate and one of the film.", "interface_dipole_eV": "How far joining raises the film's levels against the substrate's, from where a common vacuum level puts them.", "standard_errors": "Rough allowances for tied endings, a field in a slab, charge in r²SCAN's bands or a semimetal's gap on the k-mesh. They aren't statistical, and leave out the method's own error."}, "search": ["the learned potential PET-MAD, with D3's dispersion, relaxed 32 placings of 2 pairs of endings, and has a work of separation of 2.55 J/m² for this one", "Mg₂Ge ends, before relaxing and in one cell of its face, in Mg, Ge at 0.9 Å, Mg at 1.8 Å", "Ta₄AlC₃ ends, before relaxing and in one cell of its face, in Ta, C at 1.2 Å, Ta at 2.5 Å"], "other_endings": ["in the same DFT with Ta₄AlC₃ ending in Al, Ta at 2.2 Å, which ranks 0.84 J/m² behind: electron barrier 0.13 eV, hole barrier 0.29 eV, dipole +1.42 eV and work of separation 1.06 J/m², with a bare work function of 4.42 eV for Ta₄AlC₃ and Al–Mg nearest across (its joined cell's furthest atom, of Mg, moved 0.14 Å)"], "bonding": "shortest distance across 2.74 Å (Ta–Mg, the film's atom first); contacts within 1.17 times their covalent radii and 0.7 Å of both atoms' shortest: Ta–Mg 17.2 per nm² at 2.74–3.13 Å, Ta–Ge 8.6 per nm² at 2.87–3.32 Å", "structure": {"cell_A": [[8.97, 0.0, 0.0], [-4.485, 7.768, 0.0], [0.0, 0.0, 50.4]], "symbols": "Mg Ge Mg Mg Ge Mg Mg Ge Mg Mg Ge Mg Mg Ge Mg Mg Ge Mg Mg Ge Mg Mg Ge Mg Mg Ge Mg Mg Ge Mg Mg Ge Mg Mg Ge Mg Mg Ge Mg Mg Ge Mg Mg Ge Mg Mg Ge Mg Mg Ge Mg Mg Ge Mg Mg Ge Mg Mg Ge Mg Mg Ge Mg Mg Ge Mg Mg Ge Mg Mg Ge Mg Mg Ge Mg Mg Ge Mg Mg Ge Mg Mg Ge Mg Al Ta C Ta C Ta C Ta Al Ta C Ta C Ta C Ta Al Ta C Ta C Ta C Ta Al Ta C Ta C Ta C Ta Al Ta C Ta C Ta C Ta Al Ta C Ta C Ta C Ta Al Ta C Ta C Ta C Ta Al Ta C Ta C Ta C Ta Al Ta C Ta C Ta C Ta", "substrate_atoms": 84, "positions_from_the_learned_potential_A": [[-0.0, 2.59, 7.4], [4.48, 7.77, 8.1], [2.24, 1.3, 9.1], [-4.48, 7.77, 10.89], [2.24, 1.29, 11.84], [-0.0, 2.59, 12.74], [2.24, 1.29, 14.57], [0.0, 2.59, 15.48], [0.0, 0.0, 16.4], [0.0, 2.59, 18.23], [0.0, 0.0, 19.14], [2.24, 1.29, 20.06], [0.0, 0.0, 21.89], [2.24, 1.29, 22.81], [0.0, 2.59, 23.72], [2.24, 1.29, 25.55], [0.0, 2.59, 26.53], [-0.01, 0.01, 27.45], [-0.01, 2.51, 29.28], [4.47, 7.56, 30.62], [2.37, 1.36, 30.55], [-2.24, 6.47, 7.4], [6.73, 3.88, 8.1], [0.0, 5.18, 9.1], [-2.24, 3.88, 10.89], [0.0, 5.18, 11.84], [-2.24, 6.47, 12.74], [-0.0, 5.18, 14.57], [-2.24, 6.47, 15.48], [-2.24, 3.88, 16.4], [-2.24, 6.47, 18.23], [-2.24, 3.88, 19.14], [-0.0, 5.18, 20.06], [-2.24, 3.88, 21.89], [0.0, 5.18, 22.81], [-2.24, 6.47, 23.72], [0.0, 5.18, 25.55], [-2.29, 6.46, 26.5], [-2.21, 3.91, 27.48], [-2.37, 6.5, 29.25], [-2.0, 3.93, 30.45], [-0.02, 5.53, 30.49], [4.48, 2.59, 7.4], [-0.0, 7.77, 8.1], [6.73, 1.3, 9.1], [0.0, 7.77, 10.89], [6.73, 1.29, 11.84], [4.48, 2.59, 12.74], [6.73, 1.29, 14.57], [4.48, 2.59, 15.48], [4.48, 0.0, 16.4], [4.48, 2.59, 18.23], [4.48, 0.0, 19.14], [6.73, 1.29, 20.06], [4.48, 0.0, 21.89], [6.73, 1.29, 22.81], [4.48, 2.59, 23.72], [6.73, 1.29, 25.55], [4.48, 2.62, 26.36], [-0.0, 7.73, 27.22], [4.5, 2.52, 28.88], [4.48, 0.14, 29.8], [6.58, 1.35, 30.56], [2.24, 6.47, 7.4], [2.24, 3.88, 8.1], [4.49, 5.18, 9.1], [2.24, 3.88, 10.89], [4.48, 5.18, 11.84], [2.24, 6.47, 12.74], [4.48, 5.18, 14.57], [2.24, 6.47, 15.48], [2.24, 3.88, 16.4], [2.24, 6.47, 18.23], [2.24, 3.88, 19.14], [4.48, 5.18, 20.06], [2.24, 3.88, 21.89], [4.48, 5.18, 22.81], [2.24, 6.47, 23.72], [4.48, 5.18, 25.55], [2.28, 6.45, 26.5], [2.21, 3.9, 27.49], [2.35, 6.5, 29.26], [1.96, 3.93, 30.46], [4.47, 4.69, 30.54], [4.48, 7.36, 43.0], [7.47, 0.46, 40.76], [-0.01, 1.32, 39.49], [4.48, 7.36, 38.16], [7.47, 0.46, 36.81], [-0.01, 1.36, 35.47], [4.48, 7.39, 34.24], [7.5, 0.45, 32.95], [1.49, 2.18, 43.0], [-0.01, 3.05, 40.76], [1.49, 3.91, 39.49], [1.49, 2.19, 38.16], [-0.01, 3.06, 36.82], [1.48, 3.9, 35.45], [1.47, 2.21, 34.09], [-0.01, 3.07, 32.7], [2.99, 4.77, 43.0], [1.49, 5.64, 40.76], [2.98, 6.5, 39.49], [2.98, 4.78, 38.16], [1.48, 5.63, 36.81], [2.95, 6.5, 35.49], [2.98, 4.76, 34.15], [1.52, 5.61, 32.87], [-1.5, 7.36, 43.0], [1.49, 0.46, 40.76], [2.98, 1.32, 39.49], [-1.5, 7.36, 38.16], [1.49, 0.46, 36.81], [2.99, 1.32, 35.43], [-1.48, 7.36, 34.09], [1.46, 0.45, 32.95], [4.48, 2.18, 43.0], [2.98, 3.05, 40.76], [4.48, 3.91, 39.49], [4.48, 2.19, 38.16], [2.98, 3.04, 36.8], [4.48, 3.89, 35.46], [4.48, 2.15, 34.09], [3.0, 3.06, 32.84], [5.98, 4.77, 43.0], [4.48, 5.64, 40.76], [-3.0, 6.5, 39.49], [5.97, 4.78, 38.16], [4.48, 5.63, 36.8], [-2.97, 6.5, 35.49], [5.97, 4.76, 34.15], [4.47, 5.71, 33.0], [1.49, 7.36, 43.0], [4.48, 0.46, 40.76], [5.97, 1.32, 39.49], [1.49, 7.36, 38.16], [4.48, 0.46, 36.79], [5.97, 1.32, 35.43], [1.46, 7.36, 34.09], [4.47, 0.43, 32.68], [7.47, 2.18, 43.0], [5.97, 3.05, 40.76], [-1.5, 3.91, 39.49], [7.47, 2.19, 38.16], [5.98, 3.04, 36.8], [-1.49, 3.9, 35.44], [7.48, 2.21, 34.1], [5.95, 3.06, 32.84], [-0.0, 4.77, 43.0], [-1.5, 5.64, 40.76], [-0.01, 6.5, 39.49], [-0.01, 4.78, 38.16], [-1.49, 5.63, 36.81], [-0.01, 6.49, 35.42], [-0.01, 4.75, 34.06], [-1.54, 5.61, 32.87]], "relaxed_positions_A": [[-0.0, 2.59, 7.4], [4.48, 7.77, 8.1], [2.24, 1.3, 9.1], [-4.48, 7.77, 10.89], [2.24, 1.29, 11.84], [0.0, 2.59, 12.74], [2.24, 1.29, 14.57], [0.0, 2.59, 15.48], [0.0, 0.0, 16.4], [0.0, 2.59, 18.23], [0.0, 0.0, 19.14], [2.24, 1.29, 20.06], [0.0, 0.0, 21.89], [2.24, 1.29, 22.81], [0.0, 2.59, 23.72], [2.24, 1.29, 25.55], [-0.0, 2.57, 26.51], [0.0, -0.01, 27.31], [-0.01, 2.4, 29.35], [4.47, 7.66, 31.1], [2.5, 1.36, 30.98], [-2.24, 6.47, 7.4], [6.73, 3.88, 8.1], [0.0, 5.18, 9.1], [-2.24, 3.88, 10.89], [0.0, 5.18, 11.84], [-2.24, 6.47, 12.74], [0.0, 5.18, 14.57], [-2.24, 6.47, 15.48], [-2.24, 3.88, 16.4], [-2.24, 6.47, 18.23], [-2.24, 3.88, 19.14], [0.0, 5.18, 20.06], [-2.24, 3.88, 21.89], [0.0, 5.18, 22.81], [-2.24, 6.47, 23.72], [0.0, 5.18, 25.55], [-2.26, 6.46, 26.51], [-2.23, 3.88, 27.43], [-2.37, 6.49, 29.36], [-2.19, 3.84, 30.2], [0.02, 5.14, 30.85], [4.48, 2.59, 7.4], [-0.0, 7.77, 8.1], [6.73, 1.3, 9.1], [0.0, 7.77, 10.89], [6.73, 1.29, 11.84], [4.48, 2.59, 12.74], [6.73, 1.29, 14.57], [4.48, 2.59, 15.48], [4.48, 0.0, 16.4], [4.48, 2.59, 18.23], [4.48, 0.0, 19.14], [6.73, 1.29, 20.06], [4.48, 0.0, 21.89], [6.73, 1.29, 22.81], [4.48, 2.59, 23.72], [6.73, 1.29, 25.55], [4.49, 2.58, 26.41], [0.0, 7.73, 27.38], [4.48, 2.53, 29.06], [4.48, -0.09, 30.08], [6.43, 1.37, 30.98], [2.24, 6.47, 7.4], [2.24, 3.88, 8.1], [4.49, 5.18, 9.1], [2.24, 3.88, 10.89], [4.48, 5.18, 11.84], [2.24, 6.47, 12.74], [4.48, 5.18, 14.57], [2.24, 6.47, 15.48], [2.24, 3.88, 16.4], [2.24, 6.47, 18.23], [2.24, 3.88, 19.14], [4.48, 5.18, 20.06], [2.24, 3.88, 21.89], [4.48, 5.18, 22.81], [2.24, 6.47, 23.72], [4.48, 5.18, 25.55], [2.26, 6.47, 26.51], [2.23, 3.87, 27.4], [2.37, 6.49, 29.35], [2.21, 3.82, 30.11], [4.47, 4.77, 30.98], [4.45, 7.63, 43.5], [7.43, 0.73, 41.26], [-0.04, 1.59, 39.98], [4.44, 7.64, 38.65], [7.42, 0.74, 37.3], [-0.04, 1.6, 35.95], [4.44, 7.64, 34.69], [7.46, 0.72, 33.45], [1.46, 2.45, 43.5], [-0.05, 3.32, 41.26], [1.45, 4.18, 39.98], [1.45, 2.46, 38.65], [-0.05, 3.33, 37.3], [1.46, 4.18, 35.92], [1.45, 2.47, 34.6], [-0.05, 3.32, 33.39], [2.95, 5.04, 43.5], [1.45, 5.91, 41.26], [2.95, 6.77, 39.98], [2.95, 5.05, 38.65], [1.44, 5.91, 37.3], [2.95, 6.77, 35.96], [2.94, 5.04, 34.6], [1.45, 5.91, 33.4], [-1.53, 7.63, 43.5], [1.45, 0.73, 41.26], [2.95, 1.59, 39.98], [-1.54, 7.64, 38.65], [1.46, 0.74, 37.3], [2.96, 1.6, 35.89], [-1.53, 7.63, 34.6], [1.42, 0.71, 33.44], [4.45, 2.45, 43.5], [2.94, 3.32, 41.26], [4.44, 4.18, 39.98], [4.44, 2.46, 38.65], [2.95, 3.32, 37.29], [4.44, 4.18, 35.9], [4.44, 2.46, 34.52], [2.93, 3.34, 33.29], [5.94, 5.04, 43.5], [4.44, 5.91, 41.26], [-3.03, 6.77, 39.98], [5.94, 5.05, 38.65], [4.44, 5.9, 37.3], [-3.03, 6.77, 35.95], [5.94, 5.04, 34.6], [4.44, 5.95, 33.46], [1.46, 7.63, 43.5], [4.44, 0.73, 41.26], [5.94, 1.59, 39.98], [1.45, 7.64, 38.65], [4.44, 0.73, 37.29], [5.92, 1.6, 35.9], [1.44, 7.63, 34.6], [4.44, 0.71, 33.3], [7.44, 2.45, 43.5], [5.93, 3.32, 41.26], [-1.54, 4.18, 39.98], [7.43, 2.46, 38.65], [5.93, 3.32, 37.29], [-1.55, 4.18, 35.92], [7.43, 2.47, 34.6], [5.95, 3.34, 33.3], [-0.04, 5.04, 43.5], [-1.54, 5.91, 41.26], [-0.04, 6.77, 39.98], [-0.04, 5.05, 38.65], [-1.53, 5.91, 37.3], [-0.05, 6.79, 35.92], [-0.04, 5.05, 34.62], [-1.54, 5.9, 33.39]], "largest_force_eV_per_A": 0.164}, "notes_on_the_results": {"warnings": ["The Fermi level has reached r²SCAN's own conduction band, whose carriers hold it back, so the barriers are less sure. The edges are read just behind the relaxed atoms.", "A negative barrier's size isn't reliable, since the edges were corrected after the charge had settled, and the k-mesh misses the band's extremum. It means that there is little or no barrier, and that the other is about the gap."]}, "run_times": ["structure search with the learned potential PET-MAD and D3 (156 atoms): 142 s on 16 vCPUs (AMD EPYC).", "r²SCAN+rVV10 potentials and edges of a bulk crystal in our DFT code (3 atoms): 4 s on 16 vCPUs (AMD EPYC).", "HSE06 band edges of a bulk crystal in our DFT code (3 atoms): 9 s on 16 vCPUs (AMD EPYC).", "r²SCAN+rVV10 relaxation of a slab in our DFT code, 6 runs (72 to 156 atoms): 49 to 1,987 s each on 16 vCPUs (Intel Xeon).", "r²SCAN+rVV10 single point of a slab in our DFT code, 5 runs (72 to 156 atoms): 62 to 549 s each on 16 vCPUs (Intel Xeon)."]}